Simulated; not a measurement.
{"subject": "Diffusion of As as an interstitial, or on a site beside an interstitial Si atom, at charge 0, along the Σ5 (310)[001] symmetric tilt boundary of Si (diamond)", "series": ["Interstitials diffusing along the Σ5 (310)[001] symmetric tilt boundary of Si (diamond), in which the moving element or its charge changes", "Diffusion of As as an interstitial, or on a site beside an interstitial Si atom, at charge 0, along grain boundaries of Si (diamond), in which the boundary changes"], "method": "Plane-wave PAW r²SCAN, at a cutoff of 390 eV, with no spin–orbit coupling, zero-point energy, tunnelling or entropy. The periodic cell has 144 sites and one defect, 10.2 Å from its images. Its size is fixed, as are the atoms at its second boundary, 15.6 Å away. The perfect crystal's cell has 216 sites, and meshes that are about as dense. A learned potential proposed the defect's forms and the hops between them, some of several atoms at once, within about 4.5 Å of the boundary. An optimiser of ours then relaxed on r²SCAN's forces the forms that might be lowest, and the forms and saddles of the lowest routes, aiming at 0.03 eV/Å, on 6 k-points and with a Gaussian smearing of 0.01 eV. It passed by those of the host's hops that the potential, corrected by the case's DFT results, put about 0.3 eV or more under their route's top. Hops in which atoms pass from site to site in a ring round the cell were left out. Each relaxed hop was traced from end to end, in steps that move no atom by more than about 0.7 Å, so a short one may have no points but its ends and its top. No frequencies were calculated. Each energy is a single point on 6 k-points, with a search for lower electronic states, extrapolated from a smearing of 0.01 eV. In the hybrids that search is the program's lighter one. The other methods are such single points on r²SCAN's deciding structures, on 6 k-points, scaled to their own volume of Si: HSE06 (300 eV, lengths × 0.999), DD-PBE0 (300 eV, lengths × 1.0024) and PBEsol (300 eV, lengths × 0.9978). Lengths, charges and moments are r²SCAN's. DD-PBE0 is a dielectric-dependent hybrid, whose share of exact exchange, 0.085, is one over r²SCAN's electronic permittivity of the host. Levels are means over the k-points, counted from the perfect crystal's valence edge. One with little share near the defect is the host's. A route is a chain of hops that carries As on without end, at least partly along the named direction, and its migration barrier is its highest point over that defect's lowest form. A guest and its vacancy or extra atom travel together, within about half the cell's width, so routes on which they part are left out. Each migration barrier counts from the lowest state in its own cell, so where the boundary binds the mover it can have a higher one than the crystal and still carry more.", "known_errors": "In random cases with a gap, a second search, twice as hard and on another potential, changed the easiest direction's value by 0.14 eV on average (10% of the mean value), and by over 0.1 eV in 2 of 12, and the other direction's by 0.05 eV on average (3% of the mean value), and by over 0.1 eV in 1 of 10. In tests, mostly of metals' grain boundaries, a new search in a cell of about twice the area changed the easiest direction's value by 0.15 eV on average (8% of the mean value), and by over 0.1 eV in 7 of 12, and the other direction's by 0.13 eV on average (6% of the mean value), and by over 0.1 eV in 3 of 11. One ordered boundary or interface at 0 K isn't a real one, which is more disordered and has many routes.", "lab_check": "Too few measurements could be compared to pass or fail our migration barriers in semiconductors. The mean error of r²SCAN was 1.39 eV for 5 activation energies of guests in polycrystalline Si, two of them of one guest (51% of their size, with 4 of ours too low). A dopant's measured one includes the cost of forming the defect that carries it, which a migration barrier doesn't. Counted instead from the dopant on its site, as we did only afterwards, As's two values are 30 and 33% too low.", "clean_boundary": {"method": "r²SCAN", "crystal": "diamond", "sigma": 5, "disorientation_deg": 36.87, "energy_J_m2": 0.403, "excess_volume_A": 0.14, "work_of_separation_J_m2": 2.89, "roomiest_hole_radius_A": 2.53, "roomiest_hole_radius_in_the_bulk_A": 2.36, "repeat_in_coincidence_cells": 1, "found_by": "A search of 964 trials on interatomic potentials, ranked by the learned PET-MAD, varied the grains' slide, the boundary's number of atoms and its repeat, at the crystal's composition. r²SCAN relaxed the lowest candidates, and this is the lowest of those that ended soundly, or the simplest that ties with it."}, "gap_of_the_perfect_crystal_eV": {"r²SCAN": 0.77, "HSE06": 1.13, "DD-PBE0": 0.99, "PBEsol": 0.47}, "in_the_perfect_crystal": [{"defect": "As as an interstitial, or on a site beside an interstitial Si atom", "searched": {"PET-MAD": {"starts": 104, "forms": 10, "paths": 164}, "r²SCAN": {"forms": 3, "paths": 5, "further_tops_looked_at": 27}}, "forms": [{"form": "A", "As": {"neighbours_A": {"Si": [2.27, 2.27]}, "next_atom_beyond_those_A": 2.71, "Voronoi_volume_A3": 19.9, "from_the_nearest_Si_site_A": 1.5, "moment_muB": 0.35}, "host_atoms_well_off_their_sites": 1, "levels": {"r²SCAN": {"highest_filled": {"eV": 0.02, "share_near_the_defect": 0.5}, "lowest_empty": {"eV": 0.56, "share_near_the_defect": 0.47}, "cell_moment_muB": 1.0}, "HSE06": {"highest_filled": {"eV": 0.11, "share_near_the_defect": 0.54}, "lowest_empty": {"eV": 0.93, "share_near_the_defect": 0.47}, "cell_moment_muB": 1.0}}, "over_the_lowest_form_eV": {"r²SCAN": 0.0}}], "main_hops": [{"hop": 1, "between_forms": ["A", "A"], "atoms_that_move_A": [["As", 1.95]], "As_at_the_top": {"neighbours_A": {"Si": [2.27, 2.27, 2.57, 2.57, 2.92, 2.92]}, "next_atom_beyond_those_A": 3.41, "Voronoi_volume_A3": 19.5, "moment_muB": 0.19}, "levels": {"r²SCAN": {"highest_filled": {"eV": 0.12, "share_near_the_defect": 0.54}, "lowest_empty": {"eV": 0.46, "share_near_the_defect": 0.53}, "cell_moment_muB": 1.0}}, "top_over_its_two_ends_eV": {"r²SCAN": [0.05, 0.05]}, "top_over_the_lowest_form_eV": {"r²SCAN": 0.05}}, {"hop": 2, "between_forms": ["A", "A"], "atoms_that_move_A": [["Si", 1.37], ["As", 0.98]], "As_at_the_top": {"neighbours_A": {"Si": [2.23, 2.33, 2.33]}, "next_atom_beyond_those_A": 2.94, "Voronoi_volume_A3": 19.4, "moment_muB": 0.03}, "levels": {"r²SCAN": {"highest_filled": {"eV": 0.37, "share_near_the_defect": 0.54}, "lowest_empty": {"eV": 0.91, "share_near_the_defect": 0.17}, "cell_moment_muB": 1.0}, "HSE06": {"highest_filled": {"eV": 0.51, "share_near_the_defect": 0.56}, "lowest_empty": {"eV": 1.27, "share_near_the_defect": 0.18}, "cell_moment_muB": 1.0}}, "top_over_its_two_ends_eV": {"r²SCAN": [0.16, 0.16]}, "top_over_the_lowest_form_eV": {"r²SCAN": 0.16}}], "lowest_route_in_any_direction": {"hops_in_a_repeat": 6, "repeat_A": 3.85, "highest_hop": 2, "migration_barrier_eV": {"r²SCAN": 0.16, "HSE06": 0.18, "DD-PBE0": 0.21, "PBEsol": 0.24}}}], "at_the_boundary": [{"defect": "As as an interstitial, or on a site beside an interstitial Si atom", "searched": {"PET-MAD": {"starts": 210, "forms": 108, "paths": 563}, "r²SCAN": {"forms": 8, "paths": 10, "further_tops_looked_at": 23}}, "forms": [{"form": "A", "As": {"height_A": 1.07, "neighbours_A": {"Si": [2.28, 2.3]}, "next_atom_beyond_those_A": 2.73, "Voronoi_volume_A3": 21.2, "from_the_nearest_Si_site_A": 1.75, "moment_muB": 0.31}, "levels": {"r²SCAN": {"highest_filled": {"eV": 0.06, "share_near_the_defect": 0.47}, "lowest_empty": {"eV": 0.54, "share_near_the_defect": 0.48}, "cell_moment_muB": 1.0}, "HSE06": {"highest_filled": {"eV": 0.12, "share_near_the_defect": 0.49}, "lowest_empty": {"eV": 0.88, "share_near_the_defect": 0.49}, "cell_moment_muB": 1.0}}, "over_the_lowest_form_eV": {"r²SCAN": 0.0}}, {"form": "B", "As": {"height_A": 0.12, "neighbours_A": {"Si": [2.32, 2.36, 2.37]}, "next_atom_beyond_those_A": 3.08, "Voronoi_volume_A3": 21.6, "from_the_nearest_Si_site_A": 1.36, "moment_muB": 0.01}, "host_atoms_well_off_their_sites": 1, "levels": {"r²SCAN": {"highest_filled": {"eV": 0.56, "share_near_the_defect": 0.32}, "lowest_empty": {"eV": 1.07, "share_near_the_defect": 0.07}, "cell_moment_muB": 0.33}, "HSE06": {"highest_filled": {"eV": 0.38, "share_near_the_defect": 0.34}, "lowest_empty": {"eV": 1.04, "share_near_the_defect": 0.32}, "cell_moment_muB": 1.0}}, "over_the_lowest_form_eV": {"r²SCAN": 0.02}}, {"form": "C", "As": {"height_A": 0.33, "neighbours_A": {"Si": [2.29, 2.34]}, "next_atom_beyond_those_A": 2.79, "Voronoi_volume_A3": 22.0, "from_the_nearest_Si_site_A": 1.61, "moment_muB": 0.37}, "host_atoms_well_off_their_sites": 1, "levels": {"r²SCAN": {"highest_filled": {"eV": 0.16, "share_near_the_defect": 0.5}, "lowest_empty": {"eV": 0.69, "share_near_the_defect": 0.47}, "cell_moment_muB": 1.0}}, "over_the_lowest_form_eV": {"r²SCAN": 0.04}}, {"form": "D", "As": {"height_A": 0.54, "neighbours_A": {"Si": [2.29, 2.34, 2.34]}, "next_atom_beyond_those_A": 3.16, "Voronoi_volume_A3": 19.9, "from_the_nearest_Si_site_A": 1.44, "moment_muB": 0.03}, "host_atoms_well_off_their_sites": 1, "levels": {"r²SCAN": {"highest_filled": {"eV": -0.04, "share_near_the_defect": 0.41}, "lowest_empty": {"eV": 0.76, "share_near_the_defect": 0.38}, "cell_moment_muB": 1.0}}, "over_the_lowest_form_eV": {"r²SCAN": 0.12}}, {"form": "E", "As": {"height_A": 1.37, "neighbours_A": {"Si": [2.27, 2.28]}, "next_atom_beyond_those_A": 2.92, "Voronoi_volume_A3": 21.5, "from_the_nearest_Si_site_A": 1.79, "moment_muB": 0.38}, "levels": {"r²SCAN": {"highest_filled": {"eV": -0.06, "share_near_the_defect": 0.49}, "lowest_empty": {"eV": 0.48, "share_near_the_defect": 0.51}, "cell_moment_muB": 1.0}}, "over_the_lowest_form_eV": {"r²SCAN": 0.17}}, {"form": "F", "As": {"height_A": 0.6, "neighbours_A": {"Si": [2.3, 2.36, 2.39]}, "next_atom_beyond_those_A": 3.14, "Voronoi_volume_A3": 21.6, "from_the_nearest_Si_site_A": 1.35, "moment_muB": 0.03}, "host_atoms_well_off_their_sites": 1, "levels": {"r²SCAN": {"highest_filled": {"eV": -0.05, "share_near_the_defect": 0.36}, "lowest_empty": {"eV": 0.61, "share_near_the_defect": 0.38}, "cell_moment_muB": 1.0}}, "over_the_lowest_form_eV": {"r²SCAN": 0.19}}], "main_hops": [{"hop": 1, "between_forms": ["A", "B"], "atoms_that_move_A": [["As", 2.19], ["Si", 1.67]], "As_at_the_top": {"height_A": 0.67, "neighbours_A": {"Si": [2.25, 2.29]}, "next_atom_beyond_those_A": 2.77, "Voronoi_volume_A3": 21.2, "moment_muB": 0.29}, "levels": {"r²SCAN": {"highest_filled": {"eV": -0.0, "share_near_the_defect": 0.53}, "lowest_empty": {"eV": 0.44, "share_near_the_defect": 0.54}, "cell_moment_muB": 1.0}}, "top_over_its_two_ends_eV": {"r²SCAN": [0.65, 0.63]}, "top_over_the_lowest_form_eV": {"r²SCAN": 0.65}}, {"hop": 2, "between_forms": ["E", "F"], "atoms_that_move_A": [["Si", 1.36], ["As", 1.2]], "As_at_the_top": {"height_A": 0.89, "neighbours_A": {"Si": [2.26, 2.32, 2.49]}, "next_atom_beyond_those_A": 3.1, "Voronoi_volume_A3": 20.9, "moment_muB": 0.13}, "levels": {"r²SCAN": {"highest_filled": {"eV": 0.41, "share_near_the_defect": 0.6}, "lowest_empty": {"eV": 0.86, "share_near_the_defect": 0.43}, "cell_moment_muB": 1.0}, "HSE06": {"highest_filled": {"eV": 0.57, "share_near_the_defect": 0.62}, "lowest_empty": {"eV": 1.21, "share_near_the_defect": 0.44}, "cell_moment_muB": 1.0}}, "top_over_its_two_ends_eV": {"r²SCAN": [0.58, 0.56]}, "top_over_the_lowest_form_eV": {"r²SCAN": 0.74}}, {"hop": 3, "between_forms": ["A", "D"], "atoms_that_move_A": [["As", 2.85], ["Si", 1.08]], "As_at_the_top": {"height_A": 0.25, "neighbours_A": {"Si": [2.36, 2.47, 2.59, 2.59, 2.81, 2.85, 2.95]}, "next_atom_beyond_those_A": 3.26, "Voronoi_volume_A3": 18.5, "moment_muB": 0.2}, "levels": {"r²SCAN": {"highest_filled": {"eV": 0.42, "share_near_the_defect": 0.53}, "lowest_empty": {"eV": 0.76, "share_near_the_defect": 0.49}, "cell_moment_muB": 1.0}, "HSE06": {"highest_filled": {"eV": 0.56, "share_near_the_defect": 0.55}, "lowest_empty": {"eV": 1.11, "share_near_the_defect": 0.5}, "cell_moment_muB": 1.0}}, "top_over_its_two_ends_eV": {"r²SCAN": [0.87, 0.74]}, "top_over_the_lowest_form_eV": {"r²SCAN": 0.87}}], "lowest_route_along_[001]": {"hops_in_a_repeat": 4, "repeat_A": {"[001]": 5.44, "[1-30]": 0.0}, "highest_hop": 3, "migration_barrier_eV": {"r²SCAN": 0.87, "HSE06": 0.88, "DD-PBE0": 0.76, "PBEsol": 0.56}}, "lowest_route_along_[1-30]": {"hops_in_a_repeat": 10, "repeat_A": {"[001]": 0.0, "[1-30]": 8.61}, "highest_hop": 2, "migration_barrier_eV": {"r²SCAN": 0.74, "HSE06": 0.75, "DD-PBE0": 0.72, "PBEsol": 0.72}}}], "result": {"in the perfect crystal": {"migration_barrier_eV": {"r²SCAN": 0.16, "HSE06": 0.18, "DD-PBE0": 0.21, "PBEsol": 0.24}}, "along [001]": {"migration_barrier_eV": {"r²SCAN": 0.87, "HSE06": 0.88, "DD-PBE0": 0.76, "PBEsol": 0.56}}, "along [1-30]": {"migration_barrier_eV": {"r²SCAN": 0.74, "HSE06": 0.75, "DD-PBE0": 0.72, "PBEsol": 0.72}}, "segregation_energy_eV_negative_if_bound": {"r²SCAN": -1.54, "HSE06": -1.52, "DD-PBE0": -1.42, "PBEsol": -1.31}, "easiest_top_over_the_lowest_state_in_the_perfect_crystal_eV": {"r²SCAN": -0.79, "HSE06": -0.77, "DD-PBE0": -0.7, "PBEsol": -0.75}, "easiest_direction_less_the_perfect_crystal_eV": {"r²SCAN": 0.58, "HSE06": 0.57, "DD-PBE0": 0.51, "PBEsol": 0.31}, "agreement": "The methods agree on the sign. In r²SCAN, HSE06, DD-PBE0 and PBEsol the migration barrier is higher along the boundary. They span 0.27 eV, or 47% of the largest.", "with_the_segregation_energy_counted": {"about": "That difference plus the segregation energy is the change in the activation energy of the flux that this defect carries, while it's dilute and in equilibrium with the perfect crystal. A strongly bound one soon fills its sites, and then gains less. Another defect may carry more.", "easiest_direction_less_the_perfect_crystal_eV": {"r²SCAN": -0.96, "HSE06": -0.95, "DD-PBE0": -0.91, "PBEsol": -0.99}, "agreement": "The methods agree on the sign. In r²SCAN, HSE06, DD-PBE0 and PBEsol that flux has a lower activation energy along the boundary. They span 0.08 eV, or 8% of the largest."}, "log10_rates": {"about": "The common logarithm of (kT/h) exp(−E/kT), per second, with that migration barrier as E. The prefactor is assumed, and entropies and correlation are left out, so it may be off by a few powers of ten. It's for a defect that is already there.", "at_400_C": {"easiest direction": {"r²SCAN": 7.6, "HSE06": 7.5, "DD-PBE0": 7.8, "PBEsol": 9.0, "spread": 1.5}, "perfect crystal": {"r²SCAN": 11.9, "HSE06": 11.8, "DD-PBE0": 11.6, "PBEsol": 11.4, "spread": 0.5}}, "at_1000_C": {"easiest direction": {"r²SCAN": 10.5, "HSE06": 10.5, "DD-PBE0": 10.6, "PBEsol": 11.2, "spread": 0.7}, "perfect crystal": {"r²SCAN": 12.8, "HSE06": 12.7, "DD-PBE0": 12.6, "PBEsol": 12.5, "spread": 0.3}}}}, "structures": {"of": "As as an interstitial, or on a site beside an interstitial Si atom, at the boundary, relaxed in r²SCAN", "cell_A": [[5.4442, 8.6081, 0.0], [-5.4442, 8.6081, 0.0], [0.0, 0.0, 31.271]], "boundary_at_z_A": 15.64, "symbols": "Si Si Si Si Si Si Si Si Si Si Si Si Si Si Si Si Si Si Si Si Si Si Si Si Si Si Si Si Si Si Si Si Si Si Si Si Si Si Si Si Si Si Si Si Si Si Si Si Si Si Si Si Si Si Si Si Si Si Si Si Si Si Si Si Si Si Si Si Si Si Si Si Si Si Si Si Si Si Si Si Si Si Si Si Si Si Si Si Si Si Si Si Si Si Si Si Si Si Si Si Si Si Si Si Si Si Si Si Si Si Si Si Si Si Si Si Si Si Si Si Si Si Si Si Si Si Si Si Si Si Si Si Si Si Si Si Si Si Si Si Si Si Si Si As", "lowest_form_A": [[4.72, 3.43, 0.38], [2.91, 1.88, 0.91], [3.71, 5.47, 0.99], [5.14, 7.25, 1.69], [1.07, 3.03, 1.89], [4.37, 7.33, 29.38], [0.31, 2.94, 29.58], [1.74, 1.17, 30.28], [2.53, 6.18, 30.36], [0.73, 7.73, 30.89], [4.72, 12.04, 0.38], [2.91, 10.48, 0.91], [3.71, 14.08, 0.99], [5.14, 15.86, 1.69], [1.07, 11.63, 1.89], [4.37, 15.94, 29.38], [0.31, 11.55, 29.58], [1.74, 9.77, 30.28], [2.53, 14.79, 30.36], [0.73, 16.34, 30.89], [3.83, 0.42, 2.55], [2.35, 4.77, 2.74], [1.03, 6.52, 3.5], [5.2, 2.07, 3.56], [2.45, 8.2, 4.3], [3.8, 3.84, 4.35], [5.15, 5.59, 5.2], [1.11, 1.27, 5.27], [3.79, 7.3, 6.05], [2.46, 3.01, 6.09], [1.08, 4.73, 6.91], [5.18, 0.38, 6.94], [2.44, 6.43, 7.78], [3.84, 2.13, 7.78], [5.2, 3.86, 8.62], [1.09, 8.13, 8.67], [2.47, 1.25, 9.47], [3.82, 5.55, 9.49], [1.12, 2.98, 10.31], [5.16, 7.26, 10.37], [3.82, 0.44, 11.21], [2.5, 4.64, 11.22], [5.21, 2.19, 12.04], [1.14, 6.34, 12.02], [2.4, 8.11, 12.85], [3.82, 3.84, 13.02], [1.11, 1.22, 13.75], [5.11, 5.63, 13.88], [3.73, 7.43, 14.63], [2.95, 2.39, 14.7], [4.72, 0.78, 15.2], [0.78, 5.16, 15.97], [2.54, 6.74, 16.52], [1.76, 3.13, 16.6], [0.22, 1.45, 17.37], [4.38, 5.59, 17.51], [1.6, 8.17, 18.18], [3.08, 3.85, 18.38], [4.39, 2.09, 19.14], [0.19, 6.54, 19.17], [3.0, 0.52, 20.21], [1.61, 4.78, 19.99], [0.28, 3.03, 20.87], [4.29, 7.34, 20.96], [1.63, 1.38, 21.88], [2.94, 5.6, 21.77], [4.35, 3.88, 22.58], [0.27, 8.21, 22.63], [3.01, 2.22, 23.56], [1.6, 6.46, 23.48], [0.26, 4.72, 24.33], [4.36, 0.46, 24.36], [2.98, 7.34, 25.18], [1.65, 3.06, 25.27], [4.33, 5.6, 25.99], [0.3, 1.31, 26.07], [1.64, 8.16, 26.92], [3.0, 3.94, 26.99], [0.25, 6.39, 27.7], [4.41, 2.22, 27.77], [3.1, 0.47, 28.53], [1.61, 4.74, 28.73], [3.83, 9.03, 2.55], [2.35, 13.38, 2.74], [1.03, 15.12, 3.5], [5.2, 10.68, 3.56], [2.45, 16.81, 4.31], [3.8, 12.44, 4.35], [5.14, 14.19, 5.2], [1.12, 9.87, 5.27], [3.79, 15.91, 6.05], [2.47, 11.61, 6.09], [1.1, 13.34, 6.9], [5.18, 8.99, 6.95], [2.44, 15.04, 7.79], [3.83, 10.73, 7.79], [5.18, 12.47, 8.64], [1.09, 16.74, 8.67], [2.47, 9.86, 9.49], [3.8, 14.17, 9.53], [1.13, 11.6, 10.32], [5.16, 15.88, 10.39], [3.83, 9.02, 11.22], [2.47, 13.26, 11.29], [5.24, 10.76, 12.04], [1.05, 14.95, 12.08], [2.38, 16.71, 12.82], [3.88, 12.42, 13.03], [1.1, 9.84, 13.71], [5.31, 14.15, 13.8], [3.87, 15.88, 14.38], [2.93, 11.01, 14.7], [4.74, 9.47, 15.25], [0.66, 13.68, 15.94], [2.62, 15.0, 16.12], [1.72, 11.68, 16.6], [0.28, 9.93, 17.3], [4.38, 14.14, 17.45], [1.38, 17.02, 18.71], [3.03, 12.47, 18.37], [4.32, 10.75, 19.19], [0.19, 15.1, 19.26], [2.96, 9.0, 19.97], [1.63, 13.39, 20.03], [0.29, 11.62, 20.85], [4.32, 15.95, 20.94], [1.64, 9.9, 21.72], [2.97, 14.22, 21.77], [4.35, 12.49, 22.59], [0.25, 16.83, 22.64], [3.0, 10.77, 23.46], [1.61, 15.09, 23.47], [0.27, 13.33, 24.3], [4.35, 9.07, 24.36], [2.98, 15.95, 25.17], [1.65, 11.64, 25.2], [4.32, 14.21, 26.0], [0.3, 9.91, 26.07], [1.64, 16.77, 26.92], [2.99, 12.53, 26.96], [0.25, 15.0, 27.7], [4.4, 10.84, 27.77], [3.09, 9.08, 28.54], [1.61, 13.34, 28.72], [2.44, 0.0, 16.71]], "top_of_the_easiest_route_A": [[4.72, 3.43, 0.38], [2.91, 1.88, 0.91], [3.71, 5.47, 0.99], [5.14, 7.25, 1.69], [1.07, 3.03, 1.89], [4.37, 7.33, 29.38], [0.31, 2.94, 29.58], [1.74, 1.17, 30.28], [2.53, 6.18, 30.36], [0.73, 7.73, 30.89], [4.72, 12.04, 0.38], [2.91, 10.48, 0.91], [3.71, 14.08, 0.99], [5.14, 15.86, 1.69], [1.07, 11.63, 1.89], [4.37, 15.94, 29.38], [0.31, 11.55, 29.58], [1.74, 9.77, 30.28], [2.53, 14.79, 30.36], [0.73, 16.34, 30.89], [3.83, 0.43, 2.55], [2.34, 4.79, 2.74], [1.03, 6.54, 3.5], [5.18, 2.1, 3.55], [2.44, 8.24, 4.31], [3.79, 3.87, 4.36], [5.12, 5.63, 5.2], [1.1, 1.31, 5.28], [3.78, 7.36, 6.06], [2.44, 3.06, 6.1], [1.06, 4.8, 6.91], [5.15, 0.48, 6.91], [2.42, 6.51, 7.8], [3.81, 2.2, 7.8], [5.15, 3.95, 8.65], [1.08, 8.26, 8.6], [2.44, 1.35, 9.52], [3.77, 5.65, 9.55], [1.1, 3.1, 10.32], [5.13, 7.37, 10.41], [3.8, 0.53, 11.25], [2.42, 4.77, 11.31], [5.2, 2.29, 12.06], [1.0, 6.56, 11.92], [2.37, 8.19, 12.88], [3.82, 3.94, 13.09], [1.1, 1.4, 13.73], [5.16, 5.71, 13.93], [3.81, 7.56, 14.63], [2.95, 2.47, 14.77], [4.74, 0.92, 15.25], [0.65, 4.67, 16.67], [2.63, 6.78, 16.51], [1.88, 2.78, 16.86], [0.3, 1.15, 17.41], [4.37, 5.49, 17.52], [1.59, 8.11, 18.19], [3.18, 3.73, 18.5], [4.49, 1.99, 19.23], [0.25, 6.45, 19.22], [3.01, 0.31, 19.99], [1.66, 4.69, 20.03], [0.31, 2.93, 20.88], [4.33, 7.24, 20.95], [1.67, 1.22, 21.73], [2.99, 5.52, 21.79], [4.36, 3.79, 22.62], [0.28, 8.12, 22.66], [3.01, 2.09, 23.49], [1.63, 6.39, 23.5], [0.28, 4.65, 24.33], [4.38, 0.4, 24.37], [3.0, 7.28, 25.18], [1.67, 2.97, 25.23], [4.35, 5.55, 26.0], [0.32, 1.26, 26.08], [1.66, 8.12, 26.92], [3.0, 3.89, 26.97], [0.25, 6.37, 27.71], [4.42, 2.2, 27.77], [3.1, 0.46, 28.54], [1.62, 4.72, 28.72], [3.83, 9.04, 2.55], [2.34, 13.39, 2.74], [1.03, 15.15, 3.5], [5.18, 10.71, 3.57], [2.43, 16.85, 4.31], [3.79, 12.48, 4.36], [5.13, 14.25, 5.2], [1.1, 9.94, 5.25], [3.77, 15.97, 6.06], [2.44, 11.67, 6.1], [1.06, 13.4, 6.92], [5.16, 9.06, 6.97], [2.41, 15.11, 7.79], [3.82, 10.81, 7.8], [5.16, 12.56, 8.64], [1.06, 16.82, 8.7], [2.45, 9.96, 9.51], [3.77, 14.26, 9.52], [1.1, 11.69, 10.33], [5.11, 16.05, 10.26], [3.8, 9.14, 11.26], [2.44, 13.37, 11.29], [5.19, 10.92, 12.05], [1.03, 15.06, 12.11], [2.33, 16.83, 12.88], [3.82, 12.57, 13.06], [1.1, 9.94, 13.74], [5.01, 14.54, 13.65], [3.64, 16.15, 14.67], [2.95, 11.1, 14.74], [4.79, 9.58, 15.24], [0.72, 13.74, 16.0], [2.5, 15.29, 16.53], [1.74, 11.72, 16.64], [0.32, 9.93, 17.34], [4.21, 14.12, 17.65], [1.6, 16.62, 18.27], [3.01, 12.34, 18.48], [4.41, 10.61, 19.18], [0.23, 14.98, 19.26], [2.99, 8.91, 19.98], [1.61, 13.25, 20.11], [0.32, 11.49, 20.97], [4.36, 15.87, 20.96], [1.7, 9.79, 21.78], [3.0, 14.13, 21.79], [4.39, 12.4, 22.6], [0.28, 16.74, 22.62], [3.04, 10.7, 23.49], [1.63, 15.01, 23.48], [0.28, 13.27, 24.32], [4.4, 9.0, 24.37], [3.0, 15.89, 25.18], [1.68, 11.58, 25.22], [4.34, 14.16, 26.0], [0.31, 9.87, 26.07], [1.66, 16.73, 26.92], [3.0, 12.5, 26.97], [0.25, 14.97, 27.72], [4.42, 10.81, 27.77], [3.09, 9.07, 28.53], [1.62, 13.33, 28.72], [1.54, 5.41, 14.74]]}, "run_times": ["search for forms and paths on the learned potential PET-MAD (145 atoms): 3,757 s on 16 vCPUs (Intel Xeon).", "r²SCAN relaxations of forms, paths and saddles in the DFT code, 32 runs (145 atoms): 197 to 5,421 s each on 8 vCPUs (AMD EPYC, Intel Xeon).", "search for forms and paths on the learned potential PET-MAD, 20 runs (145 to 217 atoms): 5 to 12,451 s each on 8 vCPUs (AMD EPYC, Intel Xeon).", "r²SCAN relaxations of forms, paths and saddles in the DFT code, in which at least one calculation stopped for want of memory: 2,227 s on 8 vCPUs (AMD EPYC).", "r²SCAN relaxations of forms, paths and saddles in the DFT code, 15 runs (145 to 217 atoms): 93 to 1,602 s each on 16 vCPUs (AMD EPYC).", "r²SCAN single point, with a search for lower electronic states, in the DFT code, 10 runs (144 to 145 atoms): 320 to 2,576 s each on 8 vCPUs (AMD EPYC, Intel Xeon).", "HSE06 stresses of the perfect crystal, for its lattice, in the DFT code (2 atoms): 7 s on 16 vCPUs (AMD EPYC).", "HSE06 single point, with a search for lower electronic states, in the DFT code, 6 runs (144 to 216 atoms): 21 to 31 s each on one H100.", "r²SCAN electronic permittivity of the perfect crystal (2 atoms): 3 s on 16 vCPUs (AMD EPYC).", "DD-PBE0 stresses of the perfect crystal, for its lattice, in the DFT code (2 atoms): 12 s on 16 vCPUs (AMD EPYC).", "DD-PBE0 single point, with a search for lower electronic states, in the DFT code, 5 runs (145 to 217 atoms): 23 to 40 s each on one H100.", "PBEsol stresses of the perfect crystal, for its lattice, in the DFT code (2 atoms): 3 s on 16 vCPUs (AMD EPYC).", "PBEsol single point, with a search for lower electronic states, in the DFT code, 8 runs (144 to 217 atoms): 134 to 579 s each on 8 vCPUs (AMD EPYC, Intel Xeon).", "DD-PBE0 single point, with a search for lower electronic states, in the DFT code, 3 runs (144 to 217 atoms): 19 to 32 s each on one H200.", "r²SCAN band edges of the perfect crystal (2 atoms): 3 s on 16 vCPUs (AMD EPYC).", "HSE06 band edges of the perfect crystal (2 atoms): 5 s on 16 vCPUs (AMD EPYC).", "DD-PBE0 band edges of the perfect crystal (2 atoms): 5 s on 16 vCPUs (AMD EPYC).", "PBEsol band edges of the perfect crystal (2 atoms): 3 s on 16 vCPUs (AMD EPYC).", "r²SCAN single point, with a search for lower electronic states, in the DFT code, 2 runs (217 atoms): 24 to 27 s each on one H200.", "r²SCAN single point, with a search for lower electronic states, in the DFT code (217 atoms): 26 s on one H100.", "HSE06 single point, with a search for lower electronic states, in the DFT code, 2 runs (217 atoms): 26 to 30 s each on one H200.", "r²SCAN single point, with a search for lower electronic states, in the DFT code (216 atoms): 206 s on 16 vCPUs (AMD EPYC)."]}